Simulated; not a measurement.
{"formula": "Ti10Sb6P", "space_group": "P-31m", "property": "orbital make-up of the electronic states", "method": {"name": "r²SCAN, with Löwdin's projections of the states", "program": "our DFT code", "known_error": "In our tests on 61 crystals, our DFT code and VASP agreed within 0.05 eV on a centre and 1 point on a share nine times in ten, but another choice of orbitals often changes a share by 10 to 60% of itself, and typically moves a centre by 0.1 eV, or by 0.3 for an early metal's d and 0.7 for a metal's p."}, "notes": ["Our DFT code projects the states on free atoms' orbitals, made orthogonal by Löwdin's method, and our own script averages over energy, so counts and shares are approximate.", "A shell's centre is the mean energy of the middle 80% of its filled states, over all its element's atoms, and its marks are the means around their 10% and 90% points. Its count includes its share of the bonds, so a formally empty shell has one too.", "Energies are from the Fermi level, and states are counted down to −17 eV. A shell may have gaps between its marks, so its centre is a mean and needn't be a level. Weight in a distant band can pull a mark far out, and the centre too.", "Densities of states are of both spins, and are converged to about 5%, except beside narrow peaks and in dips. Those at the Fermi level are averaged over about 0.1 eV, so beside a steep edge they take in its tail.", "The rest of the states lies in shells that aren't named, such as most elements' outer s, or in no orbital, as between the atoms. Most metals' empty p shells aren't projected on, so their neighbours' counts and shares take in part of that weight.", "These states are calculated without spin–orbit coupling, which would split Sb 5p."], "structure": {"cell": {"a": 8.062, "c": 5.465}, "sites": [["Ti", "2c", "1/3", "2/3", 0], ["Ti", "2d", "1/3", "2/3", 0.5], ["Ti", "6k", 0.2496, 0, 0.2573], ["Sb", "6k", 0.392, 0, 0.7476], ["P", "1a", 0, 0, 0]], "relaxed_in": "r²SCAN", "starting_structure": "a guess, made by putting other elements into another crystal's structure, and relaxing or resizing it with learned potentials"}, "values": {"filled_shells": {"Ti 3d": {"electrons_per_atom": 3.1, "centre_eV": -1.84, "lower_mark_eV": -5.3, "upper_mark_eV": -0.3}, "Sb 5s": {"electrons_per_atom": 1.5, "centre_eV": -10.67, "lower_mark_eV": -12.0, "upper_mark_eV": -7.6}, "Sb 5p": {"electrons_per_atom": 3.7, "centre_eV": -4.13, "lower_mark_eV": -6.3, "upper_mark_eV": -2.2}, "P 3p": {"electrons_per_atom": 3.8, "centre_eV": -4.23, "lower_mark_eV": -6.1, "upper_mark_eV": -2.4}}, "states_at_the_fermi_level_per_eV_per_atom": 0.59, "mean_states_per_eV_per_atom_in_ranges_from_the_fermi_level": {"−1.5 to 0 eV": 0.72, "−0.3 to 0 eV": 0.71, "0 to 0.3 eV": 0.61, "0 to 1.5 eV": 1.03}, "shares_at_the_fermi_level_percent": {"Ti 3d": 90, "Sb 5p": 4, "the rest": 6}, "states_at_the_fermi_level_per_eV_per_atom_of_its_element": {"Ti 3d": 0.9, "Sb 5s": 0.003, "Sb 5p": 0.064, "P 3p": 0.021}}, "ground_state": {"method": "r²SCAN", "program": "our DFT code", "energy_above_hull_meV_per_atom": 0, "magnetic_order": "none"}, "notes_on_the_results": {"notes": ["Within 1.5 eV of the Fermi level the density of states, per eV and atom and averaged over about 0.1 eV, is highest (1.55) at +1.05 eV. Within 1.5 eV of the Fermi level it is lowest (0.46) at the lower end of that range."]}, "run_times": {"this_property": ["Our DFT code, r²SCAN single point with density of states (17 atoms, 175 k-points, 1,200-point k-mesh for the density of states): 40 s on 16 vCPUs (AMD EPYC)."]}}